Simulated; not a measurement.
{"formula": "Y2MgRh4Sn3", "space_group": "P-4m2", "property": "Bader charges", "method": {"name": "r²SCAN, with Bader's analysis of the density", "program": "our DFT code", "known_error": "In our tests on over 100 crystals, our DFT code's and VASP's mean charges of an element differed by 0.01 e in the median, and by about 0.3 e at most, in perchlorates, where our DFT code's match a calculation with all the electrons."}, "notes": ["Sites are numbered by element in the order of the structure's list, and are given only where an element's atoms differ by 0.05 e or more.", "A Bader charge is not an oxidation state: in a salt it's usually smaller, and in an alloy it also counts how the atoms share the space.", "Our own script averages the atoms' charges, and gives any maximum of the density on a bond between two like atoms of a non-metal or metalloid to those atoms.", "Electrons between the atoms, as in an electride, count as an atom's unless the density has a maximum there.", "The values leave out spin–orbit coupling."], "structure": {"cell": {"a": 4.245, "c": 11.298}, "sites": [["Y", "2g", 0, 0.5, 0.2491], ["Mg", "1a", 0, 0, 0], ["Rh", "1c", 0.5, 0.5, 0.5], ["Rh", "1d", 0, 0, 0.5], ["Rh", "2g", 0, 0.5, 0.858], ["Sn", "1b", 0.5, 0.5, 0], ["Sn", "2g", 0, 0.5, 0.6307]], "relaxed_in": "r²SCAN", "starting_structure": "a guess, made by putting other elements into a known structure and scaling its cell"}, "values": {"mean_charges_e": {"Y": 1.79, "Mg": 1.54, "Rh": -1.29, "Sn": 0.02}, "charges_of_unlike_sites_e": {"Rh1": -0.78, "Rh2": -0.79, "Rh3": -1.79, "Sn1": -0.18, "Sn2": 0.11}, "mean_basin_volumes_Å3": {"Y": 16.8, "Mg": 6.0, "Rh": 24.5, "Sn": 22.0}}, "ground_state": {"method": "r²SCAN", "program": "our DFT code", "energy_above_hull_meV_per_atom": 128, "magnetic_order": "none"}, "run_times": {"this_property": ["Our DFT code, r²SCAN single point with Bader charges (10 atoms, 432 k-points): 38 s on 4 vCPUs (AMD EPYC)."]}}